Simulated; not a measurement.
{"material": "I4/mmm TiGa₃(001) on P6₃mc BeO(10-10)", "family": "metals on semiconductors and insulators", "design": {"substrate": "BeO", "film": "TiGa3", "fit": 1}, "method": "One abrupt interface between two stoichiometric slabs in vacuum, at 0 K, with the film strained to the substrate. Indices are on the axes of each space group's standard setting. Each crystal was relaxed beforehand in r²SCAN+rVV10 in VASP. The learned potential PET-MAD ranked its faces and endings, and with D3 chose the arrangement, and but for magnetic metals and some other magnets set the film's thinning and inner displacements and each slab's far face, which DFT holds as they are. r²SCAN+rVV10 in our DFT code (PAW, 480 eV, dipole correction) relaxed up to 6 Å on each side of the interface, and the same atoms of each slab alone, for up to three pairs of endings. The values are those of the pair with the highest work of separation less the cost of its two cuts, which is the potential's less what the bare slabs gain in DFT. Band edges are those of the unstrained bulk crystals in HSE06, plus any spin–orbit shift from r²SCAN in VASP, lined up by the atoms' potentials in each slab's middle, and followed to the interface along any field there.", "check_against_measurements": {"summary": "The barriers were compared with published measurements on 249 pairs, whatever face was measured and with a pair's two barriers related by its measured gap, and were 0.45 eV off for electrons and 0.53 for holes (root mean square), with the largest misses on wide gaps. Their differences between two substrates under one metal beat predicting none, though for electrons only narrowly without the gaps of over 5 eV, but those between two metals on one substrate didn't: they were 0.44 eV off against 0.38, though 70% of those measured at 0.2 eV or more had the right sign. The works were compared with those of 62 pairs, mostly from liquid drops on ceramics or glass and then raised by 28% (the median by which the solid metals' calculated surface energies exceed their liquids' measured surface tensions), and were 0.76 J/m² too high on average, most of all on nitrides, SiC and diamond, and their differences were worse than predicting none (1.04 against 0.54 J/m²). The dipole is unchecked. Where two metals' barriers were calculated to differ by 0.65 eV or more, the measured difference was typically a third of that, so a ranking of metals is the calculation's, and may not hold in real contacts. The 25 electron barriers that were calculated at 0.6 eV or less, with 1.5 eV or more for holes, were 0.5 eV too low on average. About a fifth of the library was added after this comparison: most of its magnets, ordered alloys and semimetals, every crystal of over 24 atoms, and those with Pr, Nd or a noble gas. Eleven electron barriers with those metals, seven of them Cr's, were then 0.77 eV off, or 0.43 without Cr on BN, which was 2.2 eV too low. Three more were stopped unfinished.", "properties": {"electron barrier": {"bar": "missed, with an error in a change of substrate of 0.63 eV, against a bar of 0.40 and 1.31 for predicting no change", "least_change_taken_as_resolved": "0.65 eV"}, "hole barrier": {"bar": "missed, with an error in a change of substrate of 0.80 eV, against a bar of 0.40 and 1.71 for predicting no change", "least_change_taken_as_resolved": "0.8 eV"}}, "failed": {"a barrier's change between two metals on one substrate": "an error of 0.44 eV, against a bar of 0.40 and 0.38 for predicting no change", "work of separation": "an error in a change of 1.04 J/m², against a bar of 0.45 and 0.54 for predicting no change"}}, "known_limit": "Against measurements of liquid metals on crystals with a gap, this method's works of separation did worse than predicting no change. They are those of ideal, clean faces, and can be many times the measured ones, above all on diamond, SiC and nitrides.", "warnings": ["Nothing tests how far the two crystals would react in time, or whether this interface could be grown. Other faces, endings or oxygen contents can give very different values."], "substrate": {"formula": "BeO", "space_group": "P6_3mc", "lattice_lengths_A": [2.689, 2.689, 4.366], "face": "(10-10)", "cells_in_the_ending": 1, "outer_planes_before_relaxing": "BeO, BeO at 0.8 Å, BeO at 2.3 Å", "on_the_relaxed_bare_face": "each element's outermost atom lies at a depth of 0.0 Å for O and 0.2 Å for Be", "hse06_gap_eV": 9.59, "r2scan_rvv10_gap_without_spin_orbit_coupling_eV": 8.51, "spin_orbit_coupling_included": false, "bare_ionisation_energy_eV": 8.48, "bare_electron_affinity_eV": -1.11}, "film": {"formula": "TiGa3", "space_group": "I4/mmm", "lattice_lengths_A": [3.751, 3.751, 8.709], "face": "(001)", "cells_in_the_ending": 1, "outer_planes_before_relaxing": "TiGa, Ga₂ at 2.2 Å", "on_the_relaxed_bare_face": "each element's outermost atom lies at a depth of 0.0 Å for Ga and 0.4 Å for Ti", "note": "The lattice lengths are the unstrained crystal's, and the bare levels the strained film's.", "bare_work_function_eV": 4.33}, "fit": "5 cells of TiGa₃(001) on 6 of BeO(10-10), with [110] along [1-210], in 70.4 Å² and 228 atoms; the film is strained by +1.4% and −1.2% in the plane and +0.1% along its normal", "values": {"electron_barrier_eV": 4.77, "hole_barrier_eV": 4.83, "work_of_separation_J_per_m2": 0.8, "shortest_distance_across_A": 2.17, "interface_dipole_eV": 0.67}, "standard_errors": {}, "definitions": {"electron_barrier_eV": "The substrate's conduction edge less the Fermi level.", "hole_barrier_eV": "The Fermi level less the substrate's valence edge.", "work_of_separation_J_per_m2": "The energy to part the interface into two relaxed slabs, with the film still strained.", "shortest_distance_across_A": "The shortest distance between an atom of the substrate and one of the film.", "interface_dipole_eV": "How far joining raises the film's levels against the substrate's, from where a common vacuum level puts them."}, "search": ["the learned potential PET-MAD, with D3's dispersion, relaxed 32 placings of 2 pairs of endings, and has a work of separation of 1.25 J/m² for this one", "BeO ends, before relaxing and in one cell of its face, in BeO, BeO at 0.8 Å, BeO at 2.3 Å", "TiGa₃ ends, before relaxing and in one cell of its face, in TiGa, Ga₂ at 2.2 Å"], "other_endings": ["in the same DFT with TiGa₃ ending in Ga₂, TiGa at 2.2 Å, which ranks 0.25 J/m² behind: electron barrier 4.98 eV, hole barrier 4.61 eV, dipole +0.68 eV and work of separation 0.56 J/m², with a bare work function of 4.55 eV for TiGa₃ and Ga–O nearest across (its joined cell's furthest atom, of Be, moved 0.26 Å)"], "bonding": "shortest distance across 2.17 Å (Ti–O, the film's atom first); contacts within 1.17 times their covalent radii and 0.7 Å of both atoms' shortest: Ti–O 4.3 per nm² at 2.17–2.37 Å, Ti–Be 5.7 per nm² at 2.67–2.97 Å", "structure": {"cell_A": [[-5.377, 0.0, 0.0], [-2.689, -13.099, 0.0], [0.0, 0.0, 40.96]], "symbols": "Be O Be O Be O Be O Be O Be O Be O Be O Be O Be O Be O Be O Be O Be O Be O Be O Be O Be O Be O Be O Be O Be O Be O Be O Be O Be O Be O Be O Be O Be O Be O Be O Be O Be O Be O Be O Be O Be O Be O Be O Be O Be O Be O Be O Be O Be O Be O Be O Be O Be O Be O Be O Be O Be O Be O Be O Be O Be O Be O Be O Be O Be O Be O Be O Be O Be O Be O Be O Be O Be O Be O Be O Be O Be O Be O Be O Be O Be O Be O Be O Be O Be O Be O Be O Ga Ga Ti Ga Ga Ga Ti Ga Ga Ga Ti Ga Ga Ga Ti Ga Ga Ga Ti Ga Ga Ga Ti Ga Ga Ga Ti Ga Ga Ga Ti Ga Ga Ga Ti Ga Ga Ga Ti Ga Ga Ga Ti Ga Ga Ga Ti Ga Ga Ga Ti Ga Ga Ga Ti Ga Ga Ga Ti Ga", "substrate_atoms": 168, "positions_from_the_learned_potential_A": [[-2.69, -4.51, 6.78], [-2.69, -5.99, 6.56], [-4.03, -6.54, 7.19], [-4.04, -8.19, 7.26], [-4.03, -4.38, 8.88], [-4.03, -6.01, 8.85], [-2.69, -6.54, 9.6], [-2.69, -8.2, 9.61], [-2.69, -4.37, 11.16], [-2.69, -6.02, 11.16], [-4.03, -6.55, 11.94], [-4.03, -8.2, 11.94], [-4.03, -4.37, 13.49], [-4.03, -6.02, 13.49], [-2.69, -6.55, 14.27], [-2.69, -8.2, 14.27], [-2.69, -4.37, 15.82], [-2.69, -6.02, 15.82], [-4.03, -6.55, 16.59], [-4.03, -8.2, 16.59], [-4.03, -4.36, 18.15], [-4.03, -6.01, 18.17], [-5.39, -6.55, 18.88], [-5.4, -8.19, 18.91], [-2.68, -4.33, 20.54], [-2.67, -6.0, 20.51], [-4.03, -6.65, 21.02], [-4.03, -8.19, 21.08], [-2.69, -0.14, 6.78], [-2.69, -1.62, 6.56], [-4.03, -2.17, 7.19], [-4.04, -3.83, 7.26], [-4.03, -0.02, 8.88], [-4.03, -1.64, 8.85], [-2.69, -2.17, 9.6], [-2.69, -3.83, 9.61], [-2.69, -0.0, 11.16], [-2.69, -1.65, 11.16], [-4.03, -2.18, 11.94], [-4.03, -3.83, 11.94], [-4.03, -0.0, 13.49], [-4.03, -1.65, 13.49], [-2.69, -2.18, 14.27], [-2.69, -3.83, 14.27], [-2.69, -0.0, 15.82], [-2.69, -1.65, 15.82], [-4.03, -2.18, 16.59], [-4.03, -3.83, 16.59], [-4.04, -0.01, 18.12], [-4.04, -1.65, 18.15], [-5.38, -2.2, 18.87], [-5.39, -3.83, 18.94], [-5.39, -13.09, 20.49], [-2.7, -1.63, 20.46], [-4.03, -2.27, 21.07], [-4.04, -3.83, 21.21], [-5.38, -4.51, 6.78], [-5.38, -5.99, 6.56], [-1.35, -6.54, 7.19], [-6.72, -8.19, 7.26], [-1.34, -4.38, 8.88], [-1.35, -6.01, 8.85], [-5.38, -6.54, 9.6], [-5.38, -8.2, 9.61], [-5.38, -4.37, 11.16], [-5.38, -6.02, 11.16], [-6.72, -6.55, 11.94], [-6.72, -8.2, 11.94], [-1.34, -4.37, 13.49], [-1.34, -6.02, 13.49], [-5.38, -6.55, 14.27], [-5.38, -8.2, 14.27], [-5.38, -4.37, 15.82], [-5.38, -6.02, 15.82], [-6.72, -6.55, 16.59], [-6.72, -8.2, 16.59], [-1.35, -4.36, 18.14], [-1.34, -6.01, 18.16], [-2.67, -6.55, 18.88], [-2.67, -8.19, 18.91], [-5.39, -4.33, 20.54], [-5.39, -6.0, 20.52], [-6.72, -6.6, 21.18], [-6.72, -8.18, 21.3], [-5.38, -0.14, 6.78], [-5.38, -1.62, 6.56], [-1.35, -2.17, 7.19], [-1.35, -3.83, 7.26], [-1.34, -0.02, 8.88], [-1.35, -1.64, 8.85], [-5.38, -2.17, 9.6], [-5.38, -3.83, 9.61], [-5.38, -0.0, 11.16], [-5.38, -1.65, 11.16], [-1.34, -2.18, 11.94], [-1.34, -3.83, 11.94], [-1.34, -0.0, 13.49], [-1.34, -1.65, 13.49], [-5.38, -2.18, 14.27], [-5.38, -3.83, 14.27], [-5.38, -0.0, 15.82], [-5.38, -1.65, 15.82], [-1.34, -2.18, 16.59], [-1.34, -3.83, 16.59], [-1.35, -0.0, 18.13], [-1.35, -1.64, 18.15], [-2.69, -2.2, 18.87], [-2.68, -3.83, 18.94], [-8.06, -13.09, 20.49], [-5.37, -1.63, 20.46], [-1.35, -2.18, 21.1], [-1.35, -3.72, 21.32], [-2.69, -8.87, 6.78], [-2.69, -10.36, 6.56], [-4.03, -10.9, 7.19], [-4.04, -12.56, 7.26], [-4.03, -8.75, 8.88], [-4.03, -10.38, 8.85], [-2.69, -10.91, 9.6], [-2.69, -12.56, 9.61], [-2.69, -8.73, 11.16], [-2.69, -10.38, 11.16], [-4.03, -10.92, 11.94], [-4.03, -12.57, 11.94], [-4.03, -8.73, 13.49], [-4.03, -10.38, 13.49], [-2.69, -10.92, 14.27], [-2.69, -12.57, 14.27], [-2.69, -8.73, 15.82], [-2.69, -10.38, 15.82], [-4.03, -10.92, 16.59], [-4.03, -12.57, 16.59], [-4.03, -8.72, 18.13], [-4.03, -10.38, 18.17], [-5.4, -10.93, 18.85], [-5.39, -12.56, 18.92], [-2.67, -8.73, 20.47], [-2.65, -10.38, 20.48], [-4.03, -11.01, 20.87], [-4.04, -12.49, 21.18], [-5.38, -8.87, 6.78], [-5.38, -10.36, 6.56], [-6.72, -10.9, 7.19], [-6.72, -12.56, 7.26], [-6.72, -8.75, 8.88], [-6.72, -10.38, 8.85], [-5.38, -10.91, 9.6], [-5.38, -12.56, 9.61], [-5.38, -8.73, 11.16], [-5.38, -10.38, 11.16], [-6.72, -10.92, 11.94], [-6.72, -12.57, 11.94], [-6.72, -8.73, 13.49], [-6.72, -10.38, 13.49], [-5.38, -10.92, 14.27], [-5.38, -12.57, 14.27], [-5.38, -8.73, 15.82], [-5.38, -10.38, 15.82], [-6.72, -10.92, 16.59], [-6.72, -12.57, 16.59], [-6.72, -8.72, 18.11], [-6.72, -10.37, 18.14], [-2.67, -10.93, 18.85], [-2.68, -12.56, 18.92], [-5.39, -8.73, 20.47], [-5.4, -10.38, 20.49], [-6.72, -11.03, 21.17], [-6.73, -12.61, 21.3], [-5.46, -12.15, 34.4], [-2.77, -1.67, 34.4], [-4.12, -0.37, 32.17], [-1.42, -0.37, 32.28], [-2.77, -1.67, 30.07], [-5.46, -12.15, 30.07], [-1.42, -0.38, 27.9], [-4.11, -0.36, 27.9], [-5.44, -12.18, 25.77], [-2.75, -1.67, 25.7], [-4.09, -0.22, 23.52], [-1.4, -0.49, 23.37], [-5.46, -1.67, 34.4], [-5.46, -4.29, 34.4], [-1.43, -2.99, 32.17], [-4.11, -2.99, 32.28], [-5.45, -4.29, 30.07], [-5.46, -1.67, 30.07], [-4.12, -2.97, 27.91], [-1.43, -2.99, 27.91], [-5.46, -1.68, 25.7], [-5.46, -4.29, 25.78], [-1.43, -3.14, 23.58], [-4.12, -2.87, 23.54], [-5.46, -6.91, 34.4], [-5.46, -9.53, 34.4], [-6.8, -8.23, 32.17], [-4.11, -8.22, 32.28], [-5.45, -9.53, 30.07], [-5.46, -6.91, 30.07], [-4.11, -8.22, 27.89], [-6.8, -8.22, 27.87], [-5.44, -6.92, 25.72], [-5.43, -9.52, 25.75], [-6.74, -8.23, 23.5], [-4.06, -8.22, 23.27], [-2.77, -4.29, 34.4], [-2.77, -6.91, 34.4], [-4.12, -5.61, 32.17], [-1.42, -5.6, 32.28], [-2.77, -6.91, 30.07], [-2.77, -4.29, 30.07], [-1.43, -5.61, 27.92], [-4.11, -5.6, 27.93], [-2.76, -4.29, 25.77], [-2.77, -6.92, 25.71], [-4.14, -5.5, 23.71], [-1.45, -5.69, 23.66], [-2.77, -9.53, 34.4], [-2.77, -12.15, 34.4], [-4.12, -10.85, 32.17], [-6.8, -10.84, 32.28], [-2.77, -12.15, 30.07], [-2.77, -9.53, 30.07], [-6.8, -10.84, 27.93], [-4.11, -10.85, 27.94], [-2.78, -9.52, 25.74], [-2.77, -12.18, 25.77], [-4.14, -10.93, 23.76], [-6.84, -10.76, 23.74]], "relaxed_positions_A": [[-2.69, -4.51, 6.78], [-2.69, -5.99, 6.56], [-4.03, -6.54, 7.19], [-4.04, -8.19, 7.26], [-4.03, -4.38, 8.88], [-4.03, -6.01, 8.85], [-2.69, -6.54, 9.6], [-2.69, -8.2, 9.61], [-2.69, -4.37, 11.16], [-2.69, -6.02, 11.16], [-4.03, -6.55, 11.94], [-4.03, -8.2, 11.94], [-4.03, -4.37, 13.49], [-4.03, -6.02, 13.49], [-2.69, -6.55, 14.27], [-2.69, -8.2, 14.27], [-2.69, -4.37, 15.82], [-2.69, -6.02, 15.82], [-4.03, -6.55, 16.59], [-4.03, -8.2, 16.59], [-4.03, -4.36, 18.17], [-4.03, -6.02, 18.16], [-5.39, -6.55, 18.92], [-5.4, -8.2, 18.91], [-2.68, -4.34, 20.57], [-2.67, -6.01, 20.51], [-4.03, -6.64, 21.12], [-4.03, -8.2, 21.07], [-2.69, -0.14, 6.78], [-2.69, -1.62, 6.56], [-4.03, -2.17, 7.19], [-4.04, -3.83, 7.26], [-4.03, -0.02, 8.88], [-4.03, -1.64, 8.85], [-2.69, -2.17, 9.6], [-2.69, -3.83, 9.61], [-2.69, -0.0, 11.16], [-2.69, -1.65, 11.16], [-4.03, -2.18, 11.94], [-4.03, -3.83, 11.94], [-4.03, -0.0, 13.49], [-4.03, -1.65, 13.49], [-2.69, -2.18, 14.27], [-2.69, -3.83, 14.27], [-2.69, -0.0, 15.82], [-2.69, -1.65, 15.82], [-4.03, -2.18, 16.59], [-4.03, -3.83, 16.59], [-4.03, -0.01, 18.14], [-4.03, -1.66, 18.14], [-5.38, -2.2, 18.9], [-5.39, -3.83, 18.93], [-5.39, -13.1, 20.52], [-2.7, -1.63, 20.46], [-4.03, -2.27, 21.13], [-4.03, -3.83, 21.19], [-5.38, -4.51, 6.78], [-5.38, -5.99, 6.56], [-1.35, -6.54, 7.19], [-6.72, -8.19, 7.26], [-1.34, -4.38, 8.88], [-1.35, -6.01, 8.85], [-5.38, -6.54, 9.6], [-5.38, -8.2, 9.61], [-5.38, -4.37, 11.16], [-5.38, -6.02, 11.16], [-6.72, -6.55, 11.94], [-6.72, -8.2, 11.94], [-1.34, -4.37, 13.49], [-1.34, -6.02, 13.49], [-5.38, -6.55, 14.27], [-5.38, -8.2, 14.27], [-5.38, -4.37, 15.82], [-5.38, -6.02, 15.82], [-6.72, -6.55, 16.59], [-6.72, -8.2, 16.59], [-1.35, -4.36, 18.16], [-1.34, -6.01, 18.15], [-2.68, -6.55, 18.92], [-2.67, -8.2, 18.91], [-5.39, -4.34, 20.57], [-5.39, -6.01, 20.51], [-6.72, -6.6, 21.2], [-6.72, -8.19, 21.31], [-5.38, -0.14, 6.78], [-5.38, -1.62, 6.56], [-1.35, -2.17, 7.19], [-1.35, -3.83, 7.26], [-1.34, -0.02, 8.88], [-1.35, -1.64, 8.85], [-5.38, -2.17, 9.6], [-5.38, -3.83, 9.61], [-5.38, -0.0, 11.16], [-5.38, -1.65, 11.16], [-1.34, -2.18, 11.94], [-1.34, -3.83, 11.94], [-1.34, -0.0, 13.49], [-1.34, -1.65, 13.49], [-5.38, -2.18, 14.27], [-5.38, -3.83, 14.27], [-5.38, -0.0, 15.82], [-5.38, -1.65, 15.82], [-1.34, -2.18, 16.59], [-1.34, -3.83, 16.59], [-1.35, 0.0, 18.15], [-1.34, -1.64, 18.14], [-2.69, -2.2, 18.9], [-2.68, -3.83, 18.93], [-8.06, -13.1, 20.52], [-5.37, -1.63, 20.46], [-1.34, -2.17, 21.13], [-1.35, -3.72, 21.33], [-2.69, -8.87, 6.78], [-2.69, -10.36, 6.56], [-4.03, -10.9, 7.19], [-4.04, -12.56, 7.26], [-4.03, -8.75, 8.88], [-4.03, -10.38, 8.85], [-2.69, -10.91, 9.6], [-2.69, -12.56, 9.61], [-2.69, -8.73, 11.16], [-2.69, -10.38, 11.16], [-4.03, -10.92, 11.94], [-4.03, -12.57, 11.94], [-4.03, -8.73, 13.49], [-4.03, -10.38, 13.49], [-2.69, -10.92, 14.27], [-2.69, -12.57, 14.27], [-2.69, -8.73, 15.82], [-2.69, -10.38, 15.82], [-4.03, -10.92, 16.59], [-4.03, -12.57, 16.59], [-4.03, -8.72, 18.16], [-4.03, -10.38, 18.16], [-5.4, -10.93, 18.88], [-5.39, -12.56, 18.91], [-2.67, -8.74, 20.5], [-2.65, -10.39, 20.48], [-4.03, -11.0, 20.93], [-4.04, -12.49, 21.14], [-5.38, -8.87, 6.78], [-5.38, -10.36, 6.56], [-6.72, -10.9, 7.19], [-6.72, -12.56, 7.26], [-6.72, -8.75, 8.88], [-6.72, -10.38, 8.85], [-5.38, -10.91, 9.6], [-5.38, -12.56, 9.61], [-5.38, -8.73, 11.16], [-5.38, -10.38, 11.16], [-6.72, -10.92, 11.94], [-6.72, -12.57, 11.94], [-6.72, -8.73, 13.49], [-6.72, -10.38, 13.49], [-5.38, -10.92, 14.27], [-5.38, -12.57, 14.27], [-5.38, -8.73, 15.82], [-5.38, -10.38, 15.82], [-6.72, -10.92, 16.59], [-6.72, -12.57, 16.59], [-6.72, -8.72, 18.14], [-6.72, -10.38, 18.13], [-2.67, -10.93, 18.88], [-2.68, -12.56, 18.91], [-5.4, -8.74, 20.5], [-5.41, -10.39, 20.48], [-6.72, -11.03, 21.22], [-6.73, -12.62, 21.3], [-5.42, -12.16, 34.54], [-2.73, -1.68, 34.54], [-4.08, -0.38, 32.31], [-1.39, -0.38, 32.42], [-2.73, -1.68, 30.21], [-5.42, -12.16, 30.21], [-1.38, -0.4, 28.01], [-4.07, -0.37, 27.98], [-5.43, -12.16, 25.87], [-2.71, -1.67, 25.78], [-4.06, -0.22, 23.53], [-1.37, -0.48, 23.46], [-5.42, -1.68, 34.54], [-5.42, -4.3, 34.54], [-1.39, -3.0, 32.31], [-4.08, -3.0, 32.42], [-5.42, -4.3, 30.21], [-5.42, -1.68, 30.21], [-4.08, -2.98, 28.02], [-1.39, -3.01, 28.0], [-5.43, -1.67, 25.78], [-5.43, -4.31, 25.86], [-1.37, -3.13, 23.62], [-4.06, -2.87, 23.68], [-5.42, -6.92, 34.54], [-5.42, -9.54, 34.54], [-6.77, -8.24, 32.31], [-4.08, -8.24, 32.42], [-5.42, -9.54, 30.21], [-5.42, -6.92, 30.21], [-4.08, -8.23, 28.02], [-6.76, -8.23, 27.94], [-5.41, -6.93, 25.79], [-5.41, -9.53, 25.84], [-6.74, -8.24, 23.48], [-4.06, -8.24, 23.28], [-2.73, -4.3, 34.54], [-2.73, -6.92, 34.54], [-4.08, -5.62, 32.31], [-1.39, -5.62, 32.42], [-2.73, -6.92, 30.21], [-2.73, -4.3, 30.21], [-1.38, -5.62, 28.05], [-4.07, -5.61, 28.01], [-2.72, -4.31, 25.86], [-2.74, -6.93, 25.79], [-4.08, -5.54, 23.82], [-1.39, -5.69, 23.67], [-2.73, -9.54, 34.54], [-2.73, -12.16, 34.54], [-4.08, -10.86, 32.31], [-6.76, -10.86, 32.42], [-2.73, -12.16, 30.21], [-2.73, -9.54, 30.21], [-6.76, -10.85, 28.06], [-4.08, -10.86, 28.02], [-2.75, -9.54, 25.84], [-2.73, -12.17, 25.87], [-4.08, -10.91, 23.9], [-6.77, -10.77, 23.78]], "largest_force_eV_per_A": 0.014}, "run_times": ["structure search with the learned potential PET-MAD and D3 (228 atoms): 982 s on 16 vCPUs (AMD EPYC).", "r²SCAN+rVV10 potentials and edges of a bulk crystal in our DFT code (4 atoms): 3 s on 16 vCPUs (AMD EPYC).", "HSE06 band edges of a bulk crystal in our DFT code (4 atoms): 4 s on 16 vCPUs (AMD EPYC).", "r²SCAN+rVV10 relaxation of a slab in our DFT code, 5 runs (60 to 228 atoms): 150 to 2,067 s each on 16 vCPUs (Intel Xeon).", "r²SCAN+rVV10 single point of a slab in our DFT code, 2 runs (228 atoms): 263 to 321 s each on 60 vCPUs (Intel Xeon).", "r²SCAN+rVV10 single point of a slab in our DFT code, 3 runs (60 to 168 atoms): 157 to 392 s each on 16 vCPUs (Intel Xeon)."]}